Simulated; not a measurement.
{"reaction": "Rh(EtCp)(CO) + NH3 → RhH(EtCp)(NH2)(CO)", "what": "Oxidative addition in the gas: the metal inserts into the N–H bond of NH3.", "abbreviations": {"EtCp": "ethylcyclopentadienyl, C7H9"}, "about": "One reaction of two uncharged molecules in the gas. The first is a precursor for atomic layer or chemical vapour deposition, a fragment of one or the product of its earlier exchanges, and the other a co-reactant, etchant, by-product or radical that it may meet. Such reactions run where doses overlap, and are only analogues of those on a surface. The reaction was listed by rule, so the same pair may react faster in another way, and its molecules may never have been made. Each is taken as a monomer, though some, such as BH3 and many of Al's, dimerise. Formulas show which atoms are joined, and no multiple bonds.", "method": {"program": "PySCF 2.15.1, in Gaussian basis sets with density fitting. Elements beyond Kr have scalar-relativistic core potentials, and lighter ones no relativity.", "search": "The learned potential OrbMol-v2 searched each molecule's shapes, conformers and spins. It sought the path from random guesses with the bonds half made, and by drawing the free molecules together, and followed each saddle down on both sides. Isomers of one complex are taken to interconvert freely.", "structures": "The lowest few forms of each molecule and the lowest path's saddles were relaxed in ωB97X-D3(BJ), in def2-TZVP with def2-SVP on C and H. So were that path's intermediates, and the reactants' complex and the deepest one where the potential binds them by over 34 kJ/mol, in one whole spin. That functional also gave the harmonic vibrations (by finite differences), the dipoles, the Mayer bond orders and the Hirshfeld charges, whose free atoms are spherical, spin-restricted Hartree–Fock ones.", "energies": "Single points on those structures in def2-TZVPD, with no counterpoise correction. ωB97M-V is the main method, and each molecule has the spin that is lowest in it. Open shells are unrestricted, and so is a singlet saddle, pair's complex or molecule with a partly filled d shell, where ωB97X-D3(BJ) finds that lower. Those states were tested for stability only in that functional, from which the others start. The d⁰ molecules of Cr, Ru and Os were tested too, unless a doubt says otherwise, but are taken as open shells only where all four functionals prefer that by 8 kJ/mol or more, since exact exchange favours it. Other singlet molecules are restricted and untested. r²SCAN has no exact exchange, and usually puts barriers too low. Spin–orbit coupling is left out, but for the levels of free O, OH and halogen atoms, which are from separate first-order PBE0 runs in our DFT code.", "thermal_terms": "Ideal gases at 1 bar, of rigid rotors with unscaled harmonic vibrations, each in one conformer. The entropy of modes under about 100 cm⁻¹ is damped by Grimme's formula. All the methods share these terms.", "rates": "Transition-state theory from the free reactants over each saddle, with Eckart's tunnelling. That is in series with their meeting, as hard spheres 5 Å across, and with the products' parting, by detailed balance with such a meeting (or for a single product, with its falling apart at kT/h). They're forward rates, in the limit of high pressure, with any complex in a steady state. An error of 10 kJ/mol changes one eightfold at 300 °C. The shared entropies' error can be tenfold too, and isn't in the spread."}, "known_errors": ["Against measurements on small molecules, ωB97M-V missed three of our five marks. Its reaction enthalpies are off by 7 kJ/mol on average (8%) in 27 cases with no transition metal, which passed, and by 20 (24%) in 14 with one, which missed. Its 16 rates of abstraction are off threefold on average, which passed. Its 12 other rates are off twentyfold, and their changes between like cases by 106%, which missed. The worst are its only two of transition metals: Ti(NMe2)4 with NH3 is ten million times too slow, for no known reason, and Fe(CO)4 with H2, which changes spin, 20,000 times too fast. Its 20 activation energies are off by 7 kJ/mol (42%), which missed. In that order CCSD(T), which lacks that Ti case, is off by 6%, 16%, elevenfold, eightfold and 21%. Four more cases have no calculated rate. Nearly all the rates are of silanes and germanes, and none is of Mo, W, Ru, Rh or Ir, nor of an exchange between centres, a silylation, an addition to an oxo or a transfer of O.", "In 47 random cases with a rate, most of them small, a separate search from other random starts gave one over ten times higher in 1 (2%), by 300,000 times, and over ten times lower in 2.", "DFT refines only the potential's lowest saddle for a stage, unless that fails. "], "molecules": {"Rh(EtCp)(CO)": {"spin": "singlet", "other_spins_over_it_kJ_mol": {"triplet": {"ωB97M-V": 6.3, "PW6B95-D3(BJ)": 6.6, "PBE0-D3(BJ)": 3.0, "r²SCAN-D4": 2.0}}, "charges_e": ["Rh +0.21"], "dipole_D": 2.0, "symmetry_number": 1}, "NH3": {"spin": "singlet", "reacting_bonds": ["N–H 1.01 Å, order 1.00"], "charges_e": ["N -0.33"], "dipole_D": 1.7, "symmetry_number": 3}, "RhH(EtCp)(NH2)(CO)": {"spin": "singlet", "reacting_bonds": ["Rh–N 2.04 Å, order 0.87", "Rh–H 1.54 Å, order 0.85"], "charges_e": ["Rh +0.36"], "dipole_D": 1.84, "symmetry_number": 1}}, "the_parted_bond_in_the_product": "N–H 2.43 Å, order 0.03", "reaction_enthalpy_at_298_K_kJ_mol": {"ωB97M-V": -48.5, "PW6B95-D3(BJ)": -42.1, "PBE0-D3(BJ)": -53.8, "r²SCAN-D4": -78.2, "range": "36.1 kJ/mol, 65% of their mean size", "signs": "agree"}, "of_which_zero_point_kJ_mol": 5.2, "reaction_entropy_at_298_K_J_mol_K": -158.9, "ωB97M-V_reaction_free_energy_at_1_bar_kJ_mol": {"100 °C": 11.1, "200 °C": 27.2, "300 °C": 43.2, "400 °C": 59.0}, "paths": [{"whole_spin": "singlet", "tries": 312, "path": "The lowest found. A lower one may exist.", "stages": [{"saddle_between": "the reactants' complex and the product, by descents on the potential, whose saddle is like this one", "imaginary_mode_cm-1": "1066i", "enthalpy_over_the_free_reactants_at_298_K_kJ_mol": {"ωB97M-V": 4.9, "PW6B95-D3(BJ)": 8.8, "PBE0-D3(BJ)": -3.6, "r²SCAN-D4": -23.0, "range": "31.8 kJ/mol, 316% of their mean size", "signs": "differ"}, "of_which_zero_point_kJ_mol": 0.8, "entropy_at_298_K_J_mol_K": -159.4, "parting": ["N–H 1.53 Å, order 0.39"], "forming": ["Rh–N 2.08 Å, order 0.57", "Rh–H 1.57 Å, order 0.58"], "charge_on_the_first_reactants_atoms_e": 0.13, "structure_Å": "Rh 0.00 0.00 0.00; C -2.88 2.18 -1.40; H -2.67 3.20 -1.01; H -2.99 1.50 -0.54; H -3.84 2.23 -1.93; C -1.77 1.69 -2.32; H -1.67 2.37 -3.19; H -2.04 0.71 -2.73; C -0.43 1.57 -1.66; C 0.60 0.63 -2.05; H 0.54 -0.03 -2.91; C 1.73 0.79 -1.20; H 2.67 0.26 -1.26; C 1.34 1.73 -0.19; H 1.97 2.08 0.62; C 0.04 2.27 -0.54; H -0.50 3.04 0.02; C 0.04 -0.35 1.82; O 0.07 -0.56 2.94; N -1.62 -1.25 -0.37; H -0.13 -1.56 -0.18; H -1.94 -1.86 0.38; H -1.60 -1.80 -1.22"}], "lowest_complexes_found": [{"what": "the reactants' complex", "enthalpy_over_the_free_reactants_at_298_K_kJ_mol": {"ωB97M-V": -123.1, "PW6B95-D3(BJ)": -116.7, "PBE0-D3(BJ)": -124.9, "r²SCAN-D4": -128.0, "range": "11.3 kJ/mol, 9% of their mean size", "signs": "agree"}, "entropy_at_298_K_J_mol_K": -145.2, "parting": ["N–H 1.01 Å, order 0.97"], "forming": ["Rh–N 2.15 Å, order 0.41", "Rh–H 2.68 Å, order 0.00"], "charge_on_the_first_reactants_atoms_e": -0.23}]}], "rates": {"°C": [100, 200, 300, 400], "log10_rate_constant_cm3_per_molecule_and_s": {"ωB97M-V": [-15.2, -15.0, -14.8, -14.6], "PW6B95-D3(BJ)": [-15.7, -15.4, -15.1, -14.9], "PBE0-D3(BJ)": [-14.2, -14.2, -14.1, -14.1], "r²SCAN-D4": [-11.5, -12.1, -12.4, -12.5], "range": [4.2, 3.3, 2.7, 2.4]}, "ωB97M-V_log10_chance_per_collision": [-5.9, -5.8, -5.6, -5.5], "ωB97M-V_limited_at_300_°C_by": "a saddle", "ωB97M-V_tunnelling_factor_at_the_highest_saddle": [1.9, 1.5, 1.3, 1.2]}, "doubts": ["A single product has to lose its energy in collisions, so at a reactor's low pressure the rate can be far lower, or the product may fall apart in another way.", "Some of these results are doubtful; see the notes after them."], "notes_on_the_results": {"doubts": ["At 100 °C and 1 bar a complex's free energy in ωB97M-V is 68 kJ/mol under both the free reactants' and the products'. So once collisions have cooled it the pair can be held there, and the products may come far more slowly than this rate, which counts only free reactants."]}, "run_times": ["search over shapes, conformers and spins, with the learned potential OrbMol-v2, 3 runs (4 to 23 atoms): 12 to 220 s each on 4 vCPUs (AMD EPYC, Intel Xeon).", "ωB97X-D3(BJ) relaxations and vibrations, and single points in four functionals, in PySCF (19 atoms): 4,053 s on 16 vCPUs (AMD EPYC).", "ωB97X-D3(BJ) relaxations and vibrations, and single points in four functionals, in PySCF (4 atoms): 16 s on 4 vCPUs (AMD EPYC).", "ωB97X-D3(BJ) relaxations and vibrations, and single points in four functionals, in PySCF (23 atoms): 4,557 s on 8 vCPUs (AMD EPYC).", "search for a reaction's path, with the learned potential OrbMol-v2, 3 runs (23 atoms): 666 to 1,020 s each on 16 vCPUs (AMD EPYC).", "ωB97X-D3(BJ) saddle search and vibrations, and single points in four functionals, in PySCF (23 atoms): 2,496 s on 8 vCPUs (Intel Xeon).", "ωB97X-D3(BJ) relaxation of a complex, its vibrations, and single points in four functionals, in PySCF (23 atoms): 2,739 s on 8 vCPUs (AMD EPYC)."]}